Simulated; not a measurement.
{"series": "Wet etching by HO₂⁻, as an oxidant, with 3 further water molecules: Ge–GeH₃, with OH or F on the centre", "what_changes": "the number of F groups on the centre", "about": "These values are gathered from the members' own records, and the series may have further members that aren't given here. A pair of members is compared in the methods that have both. The methods disagree on it if two put it in opposite orders, each by more than any stated margin, and it's otherwise too close to tell if one is within that margin. Signs are counted likewise. A percentage is null where the mean size is within the margin. Agreement between methods doesn't show that they're right.", "quantities": [{"quantity": "the free-energy barrier at 25 °C, in kJ/mol, as the largest rise from the separate reactants, their complex or an intermediate", "methods_and_checks": ["Each cluster is a free molecule, whose name gives the bond that breaks after a dash, or as atoms 1 and 2 of its SMILES, and one step's rate isn't a film's etch rate. The functionals' values are def2-TZVPD single points by PySCF 2.15.1, in SMD water unless another continuum is named, on B3LYP-D4's structures, which a learned potential proposed, and with B3LYP-D4's vibrations. Any CCSD(T) is Psi4 1.11's DLPNO, with MP2's correction to the basis limit and ωB97M-V's solvation. The separate reactants are the cluster alone, and the etchant with its waters, each at 1 mol/L but for water, which is pure. Every method's barrier is along the path whose top is the lowest found by ωB97M-V, though it may start from a minimum beside that path, and every method's highest free energy is on that same path, which needn't be the lowest by the other methods. These calculations missed their check against measurements. ωB97M-V's barriers are 13 kJ/mol (17%) off on average for molecules in water, and order 49 of 53 clearly different pairs rightly, but its differences are about as far off as the measured ones are large. Against films' etch rates it's 27 kJ/mol (30%) off for Si, Ge and their compounds, and 44 (54%) too low for metals' oxides. It orders only 24 of 35 clear pairs of films rightly, and wrongly makes nitride faster than silica in dilute HF, and Ge slower than Si in H₂O₂.", "In our oxidations by peroxides, ωB97M-V is on average 14 kJ/mol (about 12% of the barrier) above CCSD(T) at 100 highest saddles whose O–O is over 1.7 Å, by up to 49, but on average level with it at 292 shorter ones. So a barrier with a long O–O is probably too high, and its choice between two mechanisms with unlike O–O lengths is unreliable.", "The products' complex is the lowest oxidised form that was found, which may lie further steps beyond the last saddle."], "members": [{"member": "Ge(OH)₃–GeH₃", "note": "Oxidation in several steps.", "ωB97M-V": 87.9, "PBE0-D3(BJ)": 72.3, "r²SCAN-D4": 35.0, "LC-ωPBE-D3(BJ)": 117.2, "ωB97M-V in C-PCM": 71.3}, {"member": "Ge(OH)₂F–GeH₃", "note": "Oxidation in several steps.", "ωB97M-V": 82.4, "PBE0-D3(BJ)": 62.4, "r²SCAN-D4": 30.7, "LC-ωPBE-D3(BJ)": 104.0, "ωB97M-V in C-PCM": 83.1}, {"member": "Ge(OH)F₂–GeH₃", "note": "Oxidation in several steps. Its record lists a doubt.", "ωB97M-V": 89.1, "PBE0-D3(BJ)": 78.6, "r²SCAN-D4": 71.6, "LC-ωPBE-D3(BJ)": 130.1, "ωB97M-V in C-PCM": 87.0}, {"member": "GeF₃–GeH₃", "note": "Oxidation in several steps. Its record lists a doubt.", "ωB97M-V": 91.4, "PBE0-D3(BJ)": 85.1, "r²SCAN-D4": 80.9, "LC-ωPBE-D3(BJ)": 124.5, "ωB97M-V in C-PCM": 87.1}], "agreement": {"margin": 4.0, "all methods": {"on_each_member's_sign": {"agree": 4, "disagree": 0}, "on_each_pair's_order": {"agree": 0, "disagree": 2, "too_close_to_tell": 4}}, "PBE0-D3(BJ) against ωB97M-V": {"on_each_member's_sign": {"agree": 4, "disagree": 0}, "on_each_pair's_order": {"agree": 3, "disagree": 0, "too_close_to_tell": 3}, "mean_difference": -13.1, "mean_absolute_difference_as_percent_of_the_mean_size": 14.9, "mean_absolute_difference_in_changes_between_members_as_percent_of_their_mean_size": 163.8}, "r²SCAN-D4 against ωB97M-V": {"on_each_member's_sign": {"agree": 4, "disagree": 0}, "on_each_pair's_order": {"agree": 3, "disagree": 0, "too_close_to_tell": 3}, "mean_difference": -33.2, "mean_absolute_difference_as_percent_of_the_mean_size": 37.8, "mean_absolute_difference_in_changes_between_members_as_percent_of_their_mean_size": 572.3}, "LC-ωPBE-D3(BJ) against ωB97M-V": {"on_each_member's_sign": {"agree": 4, "disagree": 0}, "on_each_pair's_order": {"agree": 3, "disagree": 0, "too_close_to_tell": 3}, "mean_difference": 31.2, "mean_absolute_difference_as_percent_of_the_mean_size": 35.6, "mean_absolute_difference_in_changes_between_members_as_percent_of_their_mean_size": 219.9}, "ωB97M-V in C-PCM against ωB97M-V": {"on_each_member's_sign": {"agree": 4, "disagree": 0}, "on_each_pair's_order": {"agree": 0, "disagree": 1, "too_close_to_tell": 5}, "mean_difference": -5.58, "mean_absolute_difference_as_percent_of_the_mean_size": 6.8, "mean_absolute_difference_in_changes_between_members_as_percent_of_their_mean_size": 191.8}}}, {"quantity": "the path's highest free energy above the separate reactants at 25 °C, in kJ/mol", "methods_and_checks": ["Each cluster is a free molecule, whose name gives the bond that breaks after a dash, or as atoms 1 and 2 of its SMILES, and one step's rate isn't a film's etch rate. The functionals' values are def2-TZVPD single points by PySCF 2.15.1, in SMD water unless another continuum is named, on B3LYP-D4's structures, which a learned potential proposed, and with B3LYP-D4's vibrations. Any CCSD(T) is Psi4 1.11's DLPNO, with MP2's correction to the basis limit and ωB97M-V's solvation. The separate reactants are the cluster alone, and the etchant with its waters, each at 1 mol/L but for water, which is pure. Every method's barrier is along the path whose top is the lowest found by ωB97M-V, though it may start from a minimum beside that path, and every method's highest free energy is on that same path, which needn't be the lowest by the other methods. These calculations missed their check against measurements. ωB97M-V's barriers are 13 kJ/mol (17%) off on average for molecules in water, and order 49 of 53 clearly different pairs rightly, but its differences are about as far off as the measured ones are large. Against films' etch rates it's 27 kJ/mol (30%) off for Si, Ge and their compounds, and 44 (54%) too low for metals' oxides. It orders only 24 of 35 clear pairs of films rightly, and wrongly makes nitride faster than silica in dilute HF, and Ge slower than Si in H₂O₂.", "In our oxidations by peroxides, ωB97M-V is on average 14 kJ/mol (about 12% of the barrier) above CCSD(T) at 100 highest saddles whose O–O is over 1.7 Å, by up to 49, but on average level with it at 292 shorter ones. So a barrier with a long O–O is probably too high, and its choice between two mechanisms with unlike O–O lengths is unreliable.", "The products' complex is the lowest oxidised form that was found, which may lie further steps beyond the last saddle."], "members": [{"member": "Ge(OH)₃–GeH₃", "ωB97M-V": 87.9, "PBE0-D3(BJ)": 72.3, "r²SCAN-D4": 35.0, "LC-ωPBE-D3(BJ)": 117.2, "ωB97M-V in C-PCM": 71.3}, {"member": "Ge(OH)₂F–GeH₃", "ωB97M-V": 73.6, "PBE0-D3(BJ)": 58.1, "r²SCAN-D4": 16.3, "LC-ωPBE-D3(BJ)": 102.7, "ωB97M-V in C-PCM": 54.9}, {"member": "Ge(OH)F₂–GeH₃", "ωB97M-V": 60.2, "PBE0-D3(BJ)": 54.5, "r²SCAN-D4": 37.7, "LC-ωPBE-D3(BJ)": 107.2, "ωB97M-V in C-PCM": 37.3}, {"member": "GeF₃–GeH₃", "ωB97M-V": 37.3, "PBE0-D3(BJ)": 44.0, "r²SCAN-D4": 32.4, "LC-ωPBE-D3(BJ)": 82.9, "ωB97M-V in C-PCM": 31.1}], "agreement": {"margin": 4.0, "all methods": {"on_each_member's_sign": {"agree": 4, "disagree": 0}, "on_each_pair's_order": {"agree": 2, "disagree": 2, "too_close_to_tell": 2}}, "PBE0-D3(BJ) against ωB97M-V": {"on_each_member's_sign": {"agree": 4, "disagree": 0}, "on_each_pair's_order": {"agree": 5, "disagree": 0, "too_close_to_tell": 1}, "mean_difference": -7.53, "mean_absolute_difference_as_percent_of_the_mean_size": 16.8, "mean_absolute_difference_in_changes_between_members_as_percent_of_their_mean_size": 46.4}, "r²SCAN-D4 against ωB97M-V": {"on_each_member's_sign": {"agree": 4, "disagree": 0}, "on_each_pair's_order": {"agree": 2, "disagree": 2, "too_close_to_tell": 2}, "mean_difference": -34.4, "mean_absolute_difference_as_percent_of_the_mean_size": 53.1, "mean_absolute_difference_in_changes_between_members_as_percent_of_their_mean_size": 113.6}, "LC-ωPBE-D3(BJ) against ωB97M-V": {"on_each_member's_sign": {"agree": 4, "disagree": 0}, "on_each_pair's_order": {"agree": 5, "disagree": 1}, "mean_difference": 37.8, "mean_absolute_difference_as_percent_of_the_mean_size": 58.3, "mean_absolute_difference_in_changes_between_members_as_percent_of_their_mean_size": 42.4}, "ωB97M-V in C-PCM against ωB97M-V": {"on_each_member's_sign": {"agree": 4, "disagree": 0}, "on_each_pair's_order": {"agree": 6, "disagree": 0}, "mean_difference": -16.1, "mean_absolute_difference_as_percent_of_the_mean_size": 24.9, "mean_absolute_difference_in_changes_between_members_as_percent_of_their_mean_size": 31.6}}}]}